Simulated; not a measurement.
{"material": "Pnma PtSi(100) on I4₁/amd TbAsO₄(100)", "family": "metals on semiconductors and insulators", "design": {"substrate": "TbAsO4", "film": "PtSi", "fit": 1}, "method": "One abrupt interface between two stoichiometric slabs in vacuum, at 0 K, with the film strained to the substrate. Indices are on the axes of each space group's standard setting. Each crystal was relaxed beforehand in r²SCAN+rVV10 in VASP. The learned potential PET-MAD ranked its faces and endings, and with D3 chose the arrangement, and but for magnetic metals and some other magnets set the film's thinning and inner displacements and each slab's far face, which DFT holds as they are. r²SCAN+rVV10 in our DFT code (PAW, 480 eV, dipole correction) relaxed up to 6 Å on each side of the interface, and the same atoms of each slab alone, for up to three pairs of endings. The values are those of the pair with the highest work of separation less the cost of its two cuts, which is the potential's less what the bare slabs gain in DFT. Band edges are those of the unstrained bulk crystals in HSE06, plus any spin–orbit shift from r²SCAN in VASP, lined up by the atoms' potentials in each slab's middle, and followed to the interface along any field there.", "check_against_measurements": {"summary": "The barriers were compared with published measurements on 249 pairs, whatever face was measured and with a pair's two barriers related by its measured gap, and were 0.45 eV off for electrons and 0.53 for holes (root mean square), with the largest misses on wide gaps. Their differences between two substrates under one metal beat predicting none, though for electrons only narrowly without the gaps of over 5 eV, but those between two metals on one substrate didn't: they were 0.44 eV off against 0.38, though 70% of those measured at 0.2 eV or more had the right sign. The works were compared with those of 62 pairs, mostly from liquid drops on ceramics or glass and then raised by 28% (the median by which the solid metals' calculated surface energies exceed their liquids' measured surface tensions), and were 0.76 J/m² too high on average, most of all on nitrides, SiC and diamond, and their differences were worse than predicting none (1.04 against 0.54 J/m²). The dipole is unchecked. Where two metals' barriers were calculated to differ by 0.65 eV or more, the measured difference was typically a third of that, so a ranking of metals is the calculation's, and may not hold in real contacts. The 25 electron barriers that were calculated at 0.6 eV or less, with 1.5 eV or more for holes, were 0.5 eV too low on average. About a fifth of the library was added after this comparison: most of its magnets, ordered alloys and semimetals, every crystal of over 24 atoms, and those with Pr, Nd or a noble gas. Eleven electron barriers with those metals, seven of them Cr's, were then 0.77 eV off, or 0.43 without Cr on BN, which was 2.2 eV too low. Three more were stopped unfinished.", "properties": {"electron barrier": {"bar": "missed, with an error in a change of substrate of 0.63 eV, against a bar of 0.40 and 1.31 for predicting no change", "least_change_taken_as_resolved": "0.65 eV"}, "hole barrier": {"bar": "missed, with an error in a change of substrate of 0.80 eV, against a bar of 0.40 and 1.71 for predicting no change", "least_change_taken_as_resolved": "0.8 eV"}}, "failed": {"a barrier's change between two metals on one substrate": "an error of 0.44 eV, against a bar of 0.40 and 0.38 for predicting no change", "work of separation": "an error in a change of 1.04 J/m², against a bar of 0.45 and 0.54 for predicting no change"}}, "known_limit": "Against measurements of liquid metals on crystals with a gap, this method's works of separation did worse than predicting no change. They are those of ideal, clean faces, and can be many times the measured ones, above all on diamond, SiC and nitrides. Where our DFT code holds a lanthanide's 4f shell in the core, it uses pslibrary's PAW files with an added f projector. That projector was set by agreement with VASP, so a repeat in VASP isn't wholly independent.", "warnings": ["The 4f electrons of Tb are held in the core, as for a trivalent atom, by pslibrary's PAW files with an added f projector that was set by agreement with VASP.", "Nothing tests how far the two crystals would react in time, or whether this interface could be grown. Other faces, endings or oxygen contents can give very different values."], "substrate": {"formula": "TbAsO4", "space_group": "I4_1/amd", "lattice_lengths_A": [7.066, 7.066, 6.319], "face": "(100)", "cells_in_the_ending": 1, "outer_planes_before_relaxing": "O₂, Tb₂As₂O₄ at 1.3 Å, O₂ at 2.6 Å", "on_the_relaxed_bare_face": "each element's outermost atom lies at a depth of 0.0 Å for O, 1.2 Å for As and 1.3 Å for Tb", "hse06_gap_eV": 6.0, "r2scan_rvv10_gap_without_spin_orbit_coupling_eV": 4.71, "spin_orbit_coupling_included": true, "bare_ionisation_energy_eV": 9.03, "bare_electron_affinity_eV": 3.03}, "film": {"formula": "PtSi", "space_group": "Pnma", "lattice_lengths_A": [5.611, 3.606, 5.932], "face": "(100)", "cells_in_the_ending": 1, "outer_planes_before_relaxing": "Si, Pt₂ at 1.0 Å, Si at 2.0 Å, Si at 2.8 Å", "on_the_relaxed_bare_face": "each element's outermost atom lies at a depth of 0.0 Å for Si and 0.8 Å for Pt", "note": "The lattice lengths are the unstrained crystal's, and the bare levels the strained film's.", "bare_work_function_eV": 5.09}, "fit": "4 cells of PtSi(100) on 2 of TbAsO₄(100), with [011] along [010], in 89.3 Å² and 224 atoms; the film is strained by +4.5% and −0.1% in the plane and −2.2% along its normal", "values": {"electron_barrier_eV": 1.43, "hole_barrier_eV": 4.57, "work_of_separation_J_per_m2": 0.93, "shortest_distance_across_A": 1.72, "interface_dipole_eV": 0.63}, "standard_errors": {}, "definitions": {"electron_barrier_eV": "The substrate's conduction edge less the Fermi level.", "hole_barrier_eV": "The Fermi level less the substrate's valence edge.", "work_of_separation_J_per_m2": "The energy to part the interface into two relaxed slabs, with the film still strained.", "shortest_distance_across_A": "The shortest distance between an atom of the substrate and one of the film.", "interface_dipole_eV": "How far joining raises the film's levels against the substrate's, from where a common vacuum level puts them."}, "search": ["the learned potential PET-MAD, with D3's dispersion, relaxed 32 placings, and has a work of separation of 0.95 J/m² for this one", "TbAsO₄ ends, before relaxing and in one cell of its face, in O₂, Tb₂As₂O₄ at 1.3 Å, O₂ at 2.6 Å", "PtSi ends, before relaxing and in one cell of its face, in Si, Pt₂ at 1.0 Å, Si at 2.0 Å, Si at 2.8 Å", "the potential has no spin, and was given Y in place of Tb"], "other_endings": [], "bonding": "shortest distance across 1.72 Å (Si–O, the film's atom first); contacts within 1.17 times their covalent radii and 0.7 Å of both atoms' shortest: Si–O 2.2 per nm² at 1.72–1.73 Å, Si–Tb 3.4 per nm² at 3.23–3.45 Å, Pt–Tb 2.2 per nm² at 3.58–3.74 Å", "structure": {"cell_A": [[0.0, 7.066, 0.0], [-12.637, 0.0, 0.0], [0.0, 0.0, 48.0]], "symbols": "O O Tb Tb As As O O O O O O O O Tb Tb As As O O O O O O O O Tb Tb As As O O O O O O O O Tb Tb As As O O O O O O O O Tb Tb As As O O O O O O O O Tb Tb As As O O O O O O O O Tb Tb As As O O O O O O O O Tb Tb As As O O O O O O O O Tb Tb As As O O O O O O O O Tb Tb As As O O O O O O O O Tb Tb As As O O O O O O O O Tb Tb As As O O O O O O Si Pt Pt Si Si Pt Pt Si Si Pt Pt Si Si Pt Pt Si Si Pt Pt Si Si Pt Pt Si Si Pt Pt Si Si Pt Pt Si Si Pt Pt Si Si Pt Pt Si Si Pt Pt Si Si Pt Pt Si Si Pt Pt Si Si Pt Pt Si Si Pt Pt Si Si Pt Pt Si Si Pt Pt Si Si Pt Pt Si Si Pt Pt Si Si Pt Pt Si", "substrate_atoms": 144, "positions_from_the_learned_potential_A": [[-1.17, 3.53, 6.75], [-0.41, 0.0, 6.75], [-4.82, 0.0, 8.08], [-3.08, 3.53, 8.08], [-6.32, 3.53, 7.93], [-1.58, 7.07, 7.93], [-5.16, 2.27, 7.92], [-2.74, 1.26, 7.93], [-5.16, 4.79, 7.92], [-2.74, 5.81, 7.92], [-0.56, 0.0, 9.31], [-1.02, 3.53, 9.31], [-4.28, 7.06, 10.26], [-3.63, 3.54, 10.26], [-1.56, 3.53, 11.52], [-6.33, 0.0, 11.52], [-3.16, 0.0, 11.53], [-4.74, 3.53, 11.53], [-2.07, 5.78, 11.54], [-5.83, 4.82, 11.54], [-2.08, 1.29, 11.54], [-5.82, 2.25, 11.54], [-3.64, 3.53, 12.81], [-4.26, 0.0, 12.81], [-1.1, 3.53, 13.77], [-0.48, 0.0, 13.77], [-4.74, 7.07, 15.06], [-3.16, 3.53, 15.06], [-6.32, 3.53, 15.06], [-1.58, 0.0, 15.06], [-5.22, 2.25, 15.06], [-2.68, 1.29, 15.06], [-5.22, 4.82, 15.06], [-2.68, 5.78, 15.06], [-0.48, 0.0, 16.34], [-1.1, 3.53, 16.34], [-4.26, 7.07, 17.3], [-3.64, 3.53, 17.3], [-1.58, 3.53, 18.59], [-6.32, 0.0, 18.59], [-3.16, 0.0, 18.59], [-4.74, 3.53, 18.59], [-2.06, 5.78, 18.59], [-5.84, 4.82, 18.59], [-2.06, 1.29, 18.59], [-5.84, 2.25, 18.59], [-3.64, 3.53, 19.88], [-4.26, 0.0, 19.88], [-1.1, 3.53, 20.84], [-0.48, 0.0, 20.84], [-4.74, 0.0, 22.06], [-3.16, 3.54, 22.09], [-6.31, 3.54, 22.1], [-1.57, 0.01, 22.12], [-5.23, 2.25, 22.12], [-2.68, 1.28, 22.13], [-5.22, 4.82, 22.11], [-2.67, 5.79, 22.15], [-0.47, 0.03, 23.41], [-1.11, 3.5, 23.41], [-4.28, 0.04, 24.34], [-3.65, 3.55, 24.33], [-1.65, 3.54, 25.64], [-6.34, 0.01, 25.61], [-3.1, 0.03, 25.51], [-4.73, 3.53, 25.65], [-2.06, 5.79, 25.52], [-5.85, 4.81, 25.68], [-1.99, 1.28, 25.65], [-5.86, 2.25, 25.57], [-3.62, 3.49, 26.9], [-4.23, 0.06, 26.83], [-7.49, 3.53, 6.75], [-6.73, 0.0, 6.75], [-11.14, 0.0, 8.08], [-9.4, 3.53, 8.08], [-12.63, 3.53, 7.93], [-7.9, 7.07, 7.93], [-11.48, 2.27, 7.92], [-9.06, 1.26, 7.93], [-11.48, 4.79, 7.92], [-9.06, 5.81, 7.92], [-6.88, 0.0, 9.31], [-7.34, 3.53, 9.31], [-10.59, 7.06, 10.26], [-9.95, 3.54, 10.26], [-7.88, 3.53, 11.52], [-0.02, 0.0, 11.52], [-9.48, 0.0, 11.53], [-11.05, 3.53, 11.53], [-8.39, 5.78, 11.54], [-12.14, 4.82, 11.54], [-8.39, 1.29, 11.54], [-12.14, 2.25, 11.54], [-9.96, 3.53, 12.81], [-10.58, 0.0, 12.81], [-7.42, 3.53, 13.77], [-6.8, 0.0, 13.77], [-11.06, 7.07, 15.06], [-9.48, 3.53, 15.06], [0.0, 3.53, 15.06], [-7.9, 0.0, 15.06], [-11.54, 2.25, 15.06], [-9.0, 1.29, 15.06], [-11.54, 4.82, 15.06], [-9.0, 5.78, 15.06], [-6.8, 0.0, 16.34], [-7.42, 3.53, 16.34], [-10.58, 7.07, 17.3], [-9.96, 3.53, 17.3], [-7.9, 3.53, 18.59], [0.0, 0.0, 18.59], [-9.48, 0.0, 18.59], [-11.06, 3.53, 18.59], [-8.38, 5.78, 18.59], [-12.16, 4.82, 18.59], [-8.38, 1.29, 18.59], [-12.16, 2.25, 18.59], [-9.96, 3.53, 19.88], [-10.58, 0.0, 19.88], [-7.42, 3.53, 20.84], [-6.8, 0.0, 20.84], [-11.06, 7.06, 22.09], [-9.48, 3.53, 22.06], [-0.01, 3.53, 22.12], [-7.9, 7.06, 22.11], [-11.54, 2.25, 22.14], [-8.98, 1.29, 22.13], [-11.55, 4.81, 22.15], [-8.99, 5.78, 22.11], [-6.8, 7.05, 23.4], [-7.41, 3.55, 23.39], [-10.54, 7.04, 24.32], [-9.93, 3.53, 24.35], [-7.86, 3.53, 25.57], [-12.55, 0.01, 25.62], [-9.48, 7.05, 25.65], [-11.13, 3.55, 25.51], [-8.34, 5.78, 25.68], [-12.22, 4.82, 25.5], [-8.37, 1.28, 25.59], [-12.19, 2.26, 25.62], [-10.07, 3.65, 26.87], [-10.6, 7.05, 26.88], [-4.97, 1.9, 41.25], [-5.89, 3.93, 40.41], [-2.92, 5.24, 40.33], [-3.89, 0.17, 39.48], [-4.0, 3.72, 38.75], [-6.34, 3.4, 37.63], [-2.91, 5.74, 37.55], [-5.14, 5.41, 36.68], [-5.06, 1.9, 35.89], [-5.95, 3.95, 34.9], [-3.13, 5.19, 34.86], [-4.02, 0.18, 33.87], [-3.96, 3.72, 33.09], [-6.18, 3.4, 32.19], [-2.76, 5.73, 32.18], [-5.1, 5.46, 30.98], [-5.25, 1.97, 30.19], [-6.21, 4.04, 29.38], [-3.08, 5.23, 29.42], [-4.18, 0.07, 28.55], [-8.13, 3.66, 41.25], [-9.05, 5.69, 40.41], [-6.08, 7.01, 40.33], [-7.05, 1.93, 39.48], [-7.16, 5.48, 38.75], [-9.5, 5.17, 37.63], [-6.07, 0.44, 37.55], [-8.3, 0.11, 36.68], [-8.21, 3.67, 35.89], [-9.11, 5.72, 34.9], [-6.29, 6.95, 34.86], [-7.18, 1.94, 33.87], [-7.08, 5.5, 33.09], [-9.32, 5.17, 32.24], [-5.9, 0.46, 32.07], [-8.24, 0.1, 31.09], [-8.34, 3.68, 30.33], [-9.36, 5.61, 29.47], [-6.47, 0.03, 29.23], [-7.28, 2.1, 28.41], [-11.29, 5.43, 41.25], [-12.21, 0.4, 40.41], [-9.24, 1.71, 40.33], [-10.21, 3.7, 39.48], [-10.32, 0.18, 38.75], [-0.02, 6.93, 37.63], [-9.23, 2.21, 37.55], [-11.46, 1.88, 36.68], [-11.37, 5.43, 35.89], [-12.27, 0.42, 34.9], [-9.45, 1.66, 34.86], [-10.34, 3.71, 33.87], [-10.28, 0.19, 33.09], [-12.51, 6.94, 32.18], [-9.08, 2.21, 32.18], [-11.42, 1.92, 30.98], [-11.58, 5.49, 30.21], [-12.51, 0.49, 29.36], [-9.42, 1.67, 29.45], [-10.48, 3.61, 28.55], [-1.81, 0.13, 41.25], [-2.73, 2.16, 40.41], [-12.4, 3.48, 40.33], [-0.74, 5.47, 39.48], [-0.84, 1.95, 38.75], [-3.18, 1.64, 37.63], [-12.39, 3.97, 37.55], [-1.98, 3.65, 36.68], [-1.9, 0.13, 35.89], [-2.79, 2.19, 34.9], [-12.61, 3.42, 34.86], [-0.86, 5.48, 33.87], [-0.77, 1.97, 33.09], [-3.01, 1.64, 32.23], [-12.22, 3.99, 32.07], [-1.92, 3.63, 31.08], [-1.99, 0.14, 30.35], [-3.02, 2.04, 29.43], [-0.15, 3.55, 29.22], [-0.94, 5.62, 28.39]], "relaxed_positions_A": [[-1.17, 3.53, 6.75], [-0.41, 0.0, 6.75], [-4.82, 0.0, 8.08], [-3.08, 3.53, 8.08], [-6.32, 3.53, 7.93], [-1.58, 7.07, 7.93], [-5.16, 2.27, 7.92], [-2.74, 1.26, 7.93], [-5.16, 4.79, 7.92], [-2.74, 5.81, 7.92], [-0.56, 0.0, 9.31], [-1.02, 3.53, 9.31], [-4.28, 7.06, 10.26], [-3.63, 3.54, 10.26], [-1.56, 3.53, 11.52], [-6.33, 0.0, 11.52], [-3.16, 0.0, 11.53], [-4.74, 3.53, 11.53], [-2.07, 5.78, 11.54], [-5.83, 4.82, 11.54], [-2.08, 1.29, 11.54], [-5.82, 2.25, 11.54], [-3.64, 3.53, 12.81], [-4.26, 0.0, 12.81], [-1.1, 3.53, 13.77], [-0.48, 0.0, 13.77], [-4.74, 7.07, 15.06], [-3.16, 3.53, 15.06], [-6.32, 3.53, 15.06], [-1.58, 0.0, 15.06], [-5.22, 2.25, 15.06], [-2.68, 1.29, 15.06], [-5.22, 4.82, 15.06], [-2.68, 5.78, 15.06], [-0.48, 0.0, 16.34], [-1.1, 3.53, 16.34], [-4.26, 7.07, 17.3], [-3.64, 3.53, 17.3], [-1.58, 3.53, 18.59], [-6.32, 0.0, 18.59], [-3.16, 0.0, 18.59], [-4.74, 3.53, 18.59], [-2.06, 5.78, 18.59], [-5.84, 4.82, 18.59], [-2.06, 1.29, 18.59], [-5.84, 2.25, 18.59], [-3.64, 3.53, 19.88], [-4.26, 0.0, 19.88], [-1.1, 3.53, 20.84], [-0.48, 0.0, 20.84], [-4.74, 0.0, 22.1], [-3.16, 3.54, 22.12], [-6.32, 3.54, 22.12], [-1.57, 0.01, 22.13], [-5.23, 2.25, 22.11], [-2.67, 1.28, 22.12], [-5.23, 4.82, 22.11], [-2.67, 5.79, 22.13], [-0.47, 0.02, 23.41], [-1.11, 3.52, 23.41], [-4.28, 0.06, 24.34], [-3.65, 3.56, 24.33], [-1.65, 3.56, 25.68], [-6.34, 0.02, 25.66], [-3.09, 0.06, 25.52], [-4.73, 3.54, 25.66], [-2.06, 5.81, 25.52], [-5.84, 4.83, 25.66], [-1.99, 1.31, 25.61], [-5.86, 2.27, 25.57], [-3.61, 3.49, 26.89], [-4.22, 0.12, 26.83], [-7.49, 3.53, 6.75], [-6.73, 0.0, 6.75], [-11.14, 0.0, 8.08], [-9.4, 3.53, 8.08], [-12.63, 3.53, 7.93], [-7.9, 7.07, 7.93], [-11.48, 2.27, 7.92], [-9.06, 1.26, 7.93], [-11.48, 4.79, 7.92], [-9.06, 5.81, 7.92], [-6.88, 0.0, 9.31], [-7.34, 3.53, 9.31], [-10.59, 7.06, 10.26], [-9.95, 3.54, 10.26], [-7.88, 3.53, 11.52], [-0.02, 0.0, 11.52], [-9.48, 0.0, 11.53], [-11.05, 3.53, 11.53], [-8.39, 5.78, 11.54], [-12.14, 4.82, 11.54], [-8.39, 1.29, 11.54], [-12.14, 2.25, 11.54], [-9.96, 3.53, 12.81], [-10.58, 0.0, 12.81], [-7.42, 3.53, 13.77], [-6.8, 0.0, 13.77], [-11.06, 7.07, 15.06], [-9.48, 3.53, 15.06], [0.0, 3.53, 15.06], [-7.9, 0.0, 15.06], [-11.54, 2.25, 15.06], [-9.0, 1.29, 15.06], [-11.54, 4.82, 15.06], [-9.0, 5.78, 15.06], [-6.8, 0.0, 16.34], [-7.42, 3.53, 16.34], [-10.58, 7.07, 17.3], [-9.96, 3.53, 17.3], [-7.9, 3.53, 18.59], [0.0, 0.0, 18.59], [-9.48, 0.0, 18.59], [-11.06, 3.53, 18.59], [-8.38, 5.78, 18.59], [-12.16, 4.82, 18.59], [-8.38, 1.29, 18.59], [-12.16, 2.25, 18.59], [-9.96, 3.53, 19.88], [-10.58, 0.0, 19.88], [-7.42, 3.53, 20.84], [-6.8, 0.0, 20.84], [-11.06, 7.07, 22.12], [-9.47, 3.53, 22.1], [-0.01, 3.53, 22.13], [-7.9, 7.07, 22.12], [-11.54, 2.26, 22.13], [-8.98, 1.29, 22.11], [-11.55, 4.81, 22.14], [-8.99, 5.78, 22.11], [-6.8, 7.06, 23.4], [-7.42, 3.55, 23.4], [-10.55, 7.06, 24.33], [-9.93, 3.53, 24.37], [-7.86, 3.55, 25.65], [-12.56, 0.02, 25.68], [-9.48, 7.07, 25.67], [-11.12, 3.58, 25.53], [-8.34, 5.81, 25.67], [-12.21, 4.84, 25.49], [-8.38, 1.29, 25.6], [-12.18, 2.28, 25.63], [-10.05, 3.7, 26.88], [-10.6, 7.05, 26.9], [-5.0, 1.88, 41.29], [-5.92, 3.91, 40.46], [-2.95, 5.22, 40.38], [-3.92, 0.15, 39.52], [-4.03, 3.7, 38.79], [-6.37, 3.38, 37.67], [-2.94, 5.72, 37.6], [-5.17, 5.39, 36.72], [-5.08, 1.88, 35.93], [-5.98, 3.93, 34.94], [-3.16, 5.17, 34.9], [-4.05, 0.16, 33.91], [-3.93, 3.69, 33.09], [-6.15, 3.37, 32.24], [-2.68, 5.7, 32.22], [-5.15, 5.43, 31.01], [-5.27, 1.99, 30.21], [-6.31, 4.02, 29.42], [-3.22, 5.24, 29.44], [-4.18, 0.13, 28.55], [-8.16, 3.64, 41.29], [-9.08, 5.67, 40.46], [-6.11, 6.99, 40.38], [-7.08, 1.91, 39.52], [-7.19, 5.46, 38.79], [-9.53, 5.15, 37.67], [-6.09, 0.42, 37.6], [-8.33, 0.1, 36.72], [-8.24, 3.65, 35.93], [-9.13, 5.7, 34.94], [-6.32, 6.93, 34.9], [-7.21, 1.92, 33.91], [-7.07, 5.47, 33.09], [-9.31, 5.12, 32.3], [-5.86, 0.44, 32.1], [-8.23, 0.11, 31.1], [-8.4, 3.64, 30.39], [-9.32, 5.6, 29.52], [-6.45, -0.02, 29.23], [-7.36, 2.03, 28.45], [-11.32, 5.41, 41.29], [-12.24, 0.38, 40.46], [-9.27, 1.69, 40.38], [-10.24, 3.68, 39.52], [-10.34, 0.16, 38.79], [-0.05, 6.91, 37.67], [-9.25, 2.19, 37.6], [-11.49, 1.86, 36.72], [-11.4, 5.41, 35.93], [-12.29, 0.4, 34.94], [-9.48, 1.64, 34.9], [-10.36, 3.69, 33.91], [-10.26, 0.16, 33.1], [-12.48, 6.9, 32.24], [-9.01, 2.18, 32.24], [-11.49, 1.89, 31.01], [-11.57, 5.5, 30.22], [-12.61, 0.43, 29.4], [-9.54, 1.67, 29.48], [-10.45, 3.65, 28.57], [-1.84, 0.11, 41.29], [-2.76, 2.14, 40.46], [-12.43, 3.46, 40.38], [-0.76, 5.45, 39.52], [-0.87, 1.93, 38.79], [-3.21, 1.62, 37.67], [-12.41, 3.95, 37.6], [-2.01, 3.63, 36.72], [-1.92, 0.11, 35.93], [-2.82, 2.17, 34.94], [-12.64, 3.4, 34.9], [-0.89, 5.46, 33.91], [-0.75, 1.94, 33.09], [-2.99, 1.59, 32.3], [-12.17, 3.97, 32.12], [-1.91, 3.63, 31.07], [-2.06, 0.09, 30.38], [-3.01, 2.03, 29.51], [-0.09, 3.47, 29.26], [-1.0, 5.52, 28.46]], "largest_force_eV_per_A": 0.035}, "run_times": ["structure search with the learned potential PET-MAD and D3 (224 atoms): 625 s on 16 vCPUs (AMD EPYC).", "r²SCAN+rVV10 potentials and edges of a bulk crystal in our DFT code (12 atoms): 10 s on 16 vCPUs (AMD EPYC).", "HSE06 band edges of a bulk crystal in our DFT code (12 atoms): 72 s on 16 vCPUs (AMD EPYC).", "r²SCAN+rVV10 relaxation of a slab in our DFT code, 3 runs (80 to 224 atoms): 111 to 959 s each on 16 vCPUs (Intel Xeon).", "r²SCAN+rVV10 single point of a slab in our DFT code (224 atoms): 1,148 s on 60 vCPUs (Intel Xeon).", "r²SCAN+rVV10 single point of a slab in our DFT code, 2 runs (80 to 144 atoms): 247 to 250 s each on 16 vCPUs (Intel Xeon)."]}